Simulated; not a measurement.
{"formula": "Cu3Sc4Te8", "space_group": "Imm2", "property": "Bader charges", "method": {"name": "r²SCAN+rVV10, with Bader's analysis of the density", "program": "our DFT code", "known_error": "In our tests on over 100 crystals, our DFT code's and VASP's mean charges of an element differed by 0.01 e in the median, and by about 0.3 e at most, in perchlorates, where our DFT code's match a calculation with all the electrons."}, "notes": ["Sites are numbered by element in the order of the structure's list, and are given only where an element's atoms differ by 0.05 e or more.", "A Bader charge is not an oxidation state: in a salt it's usually smaller, and in an alloy it also counts how the atoms share the space.", "Our own script averages the atoms' charges, and gives any maximum of the density on a bond between two like atoms of a non-metal or metalloid to those atoms.", "Electrons between the atoms, as in an electride, count as an atom's unless the density has a maximum there.", "The values leave out spin–orbit coupling."], "structure": {"cell": {"a": 8.338, "b": 8.377, "c": 11.595}, "sites": [["Cu", "2a", 0, 0, 0], ["Cu", "2a", 0, 0, 0.2233], ["Cu", "2b", 0, 0.5, 0.4747], ["Sc", "4c", 0.2373, 0, 0.6005], ["Sc", "4d", 0, 0.2629, 0.8482], ["Te", "4c", 0.2424, 0, 0.8552], ["Te", "4c", 0.2507, 0, 0.3521], ["Te", "4d", 0, 0.249, 0.6008], ["Te", "4d", 0, 0.2666, 0.1096]], "relaxed_in": "r²SCAN+rVV10", "starting_structure": "a guess, made by putting other elements into another crystal's structure, and relaxing or resizing it with learned potentials"}, "values": {"mean_charges_e": {"Cu": 0.21, "Sc": 1.66, "Te": -0.91}, "charges_of_unlike_sites_e": {"Cu1": 0.07, "Cu2": 0.27, "Cu3": 0.28, "Te1": -0.84, "Te2": -0.97, "Te3": -0.97, "Te4": -0.85}, "mean_basin_volumes_Å3": {"Cu": 16.0, "Sc": 11.7, "Te": 38.8}}, "ground_state": {"method": "r²SCAN+rVV10", "program": "our DFT code", "energy_above_hull_meV_per_atom": 9, "magnetic_order": "none"}, "run_times": {"this_property": ["Our DFT code, r²SCAN+rVV10 single point with Bader charges (15 atoms, 6×6×6 k-mesh): 50 s on 16 vCPUs (AMD EPYC)."]}}